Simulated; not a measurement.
{"material": "I-4 Zr₃Te(110) on Pna2₁ CdP₂(100)", "family": "metals on semiconductors and insulators", "design": {"substrate": "CdP2", "film": "Zr3Te", "fit": 1}, "method": "One abrupt interface between two stoichiometric slabs in vacuum, at 0 K, with the film strained to the substrate. Indices are on the axes of each space group's standard setting. Each crystal was relaxed beforehand in r²SCAN+rVV10 in VASP. The learned potential PET-MAD ranked its faces and endings, and with D3 chose the arrangement, and but for magnetic metals and some other magnets set the film's thinning and inner displacements and each slab's far face, which DFT holds as they are. r²SCAN+rVV10 in our DFT code (PAW, 480 eV, dipole correction) relaxed up to 6 Å on each side of the interface, and the same atoms of each slab alone, for up to three pairs of endings. The values are those of the pair with the highest work of separation less the cost of its two cuts, which is the potential's less what the bare slabs gain in DFT. Band edges are those of the unstrained bulk crystals in HSE06, plus any spin–orbit shift from r²SCAN in VASP, lined up by the atoms' potentials in each slab's middle, and followed to the interface along any field there.", "check_against_measurements": {"summary": "The barriers were compared with published measurements on 249 pairs, whatever face was measured and with a pair's two barriers related by its measured gap, and were 0.45 eV off for electrons and 0.53 for holes (root mean square), with the largest misses on wide gaps. Their differences between two substrates under one metal beat predicting none, though for electrons only narrowly without the gaps of over 5 eV, but those between two metals on one substrate didn't: they were 0.44 eV off against 0.38, though 70% of those measured at 0.2 eV or more had the right sign. The works were compared with those of 62 pairs, mostly from liquid drops on ceramics or glass and then raised by 28% (the median by which the solid metals' calculated surface energies exceed their liquids' measured surface tensions), and were 0.76 J/m² too high on average, most of all on nitrides, SiC and diamond, and their differences were worse than predicting none (1.04 against 0.54 J/m²). The dipole is unchecked. Where two metals' barriers were calculated to differ by 0.65 eV or more, the measured difference was typically a third of that, so a ranking of metals is the calculation's, and may not hold in real contacts. The 25 electron barriers that were calculated at 0.6 eV or less, with 1.5 eV or more for holes, were 0.5 eV too low on average. About a fifth of the library was added after this comparison: most of its magnets, ordered alloys and semimetals, every crystal of over 24 atoms, and those with Pr, Nd or a noble gas. Eleven electron barriers with those metals, seven of them Cr's, were then 0.77 eV off, or 0.43 without Cr on BN, which was 2.2 eV too low. Three more were stopped unfinished.", "properties": {"electron barrier": {"bar": "missed, with an error in a change of substrate of 0.63 eV, against a bar of 0.40 and 1.31 for predicting no change", "least_change_taken_as_resolved": "0.65 eV"}, "hole barrier": {"bar": "missed, with an error in a change of substrate of 0.80 eV, against a bar of 0.40 and 1.71 for predicting no change", "least_change_taken_as_resolved": "0.8 eV"}}, "failed": {"a barrier's change between two metals on one substrate": "an error of 0.44 eV, against a bar of 0.40 and 0.38 for predicting no change", "work of separation": "an error in a change of 1.04 J/m², against a bar of 0.45 and 0.54 for predicting no change"}}, "known_limit": "Against measurements of liquid metals on crystals with a gap, this method's works of separation did worse than predicting no change. They are those of ideal, clean faces, and can be many times the measured ones, above all on diamond, SiC and nitrides.", "warnings": ["Nothing tests how far the two crystals would react in time, or whether this interface could be grown. Other faces, endings or oxygen contents can give very different values."], "caution": "Some of these results are doubtful; see the notes after them.", "substrate": {"formula": "CdP2", "space_group": "Pna2_1", "lattice_lengths_A": [9.919, 5.402, 5.17], "face": "(100)", "cells_in_the_ending": 1, "outer_planes_before_relaxing": "Cd, P at 0.3 Å, P₂ at 1.5 Å, P at 2.7 Å", "on_the_relaxed_bare_face": "each element's outermost atom lies at a depth of 0.0 Å for P and 0.3 Å for Cd", "hse06_gap_eV": 2.12, "r2scan_rvv10_gap_without_spin_orbit_coupling_eV": 1.6, "spin_orbit_coupling_included": true, "bare_ionisation_energy_eV": 5.06, "bare_electron_affinity_eV": 2.94}, "film": {"formula": "Zr3Te", "space_group": "I-4", "lattice_lengths_A": [11.365, 11.365, 5.649], "face": "(110)", "cells_in_the_ending": 1, "outer_planes_before_relaxing": "Zr, Zr₂ at 1.3 Å, Zr₂ at 1.7 Å, Zr at 3.0 Å", "on_the_relaxed_bare_face": "each element's outermost atom lies at a depth of 0.0 Å for Zr and 3.3 Å for Te", "note": "The lattice lengths are the unstrained crystal's, and the bare levels the strained film's.", "bare_work_function_eV": 3.57}, "fit": "2 cells of Zr₃Te(110) on 3 of CdP₂(100), with [001] along [010], in 83.8 Å² and 136 atoms; the film is strained by −3.5% and −4.4% in the plane and +3.7% along its normal", "values": {"electron_barrier_eV": 1.28, "hole_barrier_eV": 0.83, "work_of_separation_J_per_m2": 3.11, "shortest_distance_across_A": 2.5, "interface_dipole_eV": -0.65}, "standard_errors": {}, "definitions": {"electron_barrier_eV": "The substrate's conduction edge less the Fermi level.", "hole_barrier_eV": "The Fermi level less the substrate's valence edge.", "work_of_separation_J_per_m2": "The energy to part the interface into two relaxed slabs, with the film still strained.", "shortest_distance_across_A": "The shortest distance between an atom of the substrate and one of the film.", "interface_dipole_eV": "How far joining raises the film's levels against the substrate's, from where a common vacuum level puts them."}, "search": ["the learned potential PET-MAD, with D3's dispersion, relaxed 96 placings of 3 pairs of endings, and has a work of separation of 3.21 J/m² for this one", "CdP₂ ends, before relaxing and in one cell of its face, in Cd, P at 0.3 Å, P₂ at 1.5 Å, P at 2.7 Å", "Zr₃Te ends, before relaxing and in one cell of its face, in Zr, Zr₂ at 1.3 Å, Zr₂ at 1.7 Å, Zr at 3.0 Å"], "other_endings": ["in the same DFT with Zr₃Te ending in Zr₂, ZrTe at 0.6 Å, Te at 1.2 Å, Zr at 1.8 Å, which ranks 1.06 J/m² behind: electron barrier 0.79 eV, hole barrier 1.33 eV, dipole +0.36 eV and work of separation 1.94 J/m², with a bare work function of 4.09 eV for Zr₃Te and Zr–P nearest across (its joined cell's furthest atom, of Cd, moved 2.65 Å; less sure, for a rearranged joined cell, a rearranged bare slab and the start of a reaction or of mixing)"], "bonding": "shortest distance across 2.50 Å (Zr–P, the film's atom first); contacts within 1.17 times their covalent radii and 0.7 Å of both atoms' shortest: Zr–P 22.7 per nm² at 2.50–2.98 Å, Zr–Cd 8.4 per nm² at 3.00–3.13 Å", "structure": {"cell_A": [[0.0, 5.402, 0.0], [-15.51, 0.0, 0.0], [0.0, 0.0, 48.0]], "symbols": "Cd P P P P Cd Cd P P P P Cd Cd P P P P Cd Cd P P P P Cd Cd P P P P Cd Cd P P P P Cd Cd P P P P Cd Cd P P P P Cd Cd P P P P Cd Cd P P P P Cd Cd P P P P Cd Cd P P P P Cd Te Te Zr Zr Zr Zr Zr Zr Te Te Zr Zr Zr Zr Zr Zr Te Te Zr Zr Zr Zr Zr Zr Te Te Zr Zr Zr Zr Zr Zr Te Te Zr Zr Zr Zr Zr Zr Te Te Zr Zr Zr Zr Zr Zr Te Te Zr Zr Zr Zr Zr Zr Te Te Zr Zr Zr Zr Zr Zr", "substrate_atoms": 72, "positions_from_the_learned_potential_A": [[-7.55, 0.64, 6.95], [-5.82, 2.5, 6.66], [-6.93, 3.84, 7.96], [-9.63, 1.5, 8.11], [-8.55, 3.02, 9.21], [-10.33, 4.85, 9.55], [-7.75, 2.16, 11.45], [-5.96, 0.32, 11.78], [-6.98, 4.18, 12.91], [-9.57, 1.23, 13.03], [-8.55, 5.08, 14.15], [-10.34, 3.24, 14.49], [-7.75, 0.54, 16.41], [-5.96, 2.38, 16.74], [-6.98, 3.93, 17.87], [-9.57, 1.48, 17.99], [-8.55, 3.02, 19.11], [-10.34, 4.86, 19.45], [-7.86, 1.69, 21.17], [-6.32, 5.23, 21.59], [-8.1, 3.57, 24.91], [-9.76, 2.61, 22.47], [-8.16, 0.5, 24.92], [-10.84, 4.73, 23.59], [-2.38, 0.64, 6.95], [-0.65, 2.5, 6.66], [-1.76, 3.84, 7.96], [-4.46, 1.5, 8.11], [-3.38, 3.02, 9.21], [-5.16, 4.85, 9.55], [-2.58, 2.16, 11.45], [-0.79, 0.32, 11.78], [-1.81, 4.18, 12.91], [-4.4, 1.23, 13.03], [-3.38, 5.08, 14.15], [-5.17, 3.24, 14.49], [-2.58, 0.54, 16.41], [-0.79, 2.38, 16.74], [-1.81, 3.93, 17.87], [-4.4, 1.48, 17.99], [-3.38, 3.02, 19.11], [-5.17, 4.86, 19.45], [-2.68, 1.85, 21.29], [-1.02, 5.35, 21.69], [-2.26, 3.93, 22.73], [-4.99, 1.35, 22.42], [-4.66, 0.55, 24.42], [-5.88, 3.49, 23.43], [-12.72, 0.64, 6.95], [-10.99, 2.5, 6.66], [-12.1, 3.84, 7.96], [-14.8, 1.5, 8.11], [-13.72, 3.02, 9.21], [-15.5, 4.85, 9.55], [-12.92, 2.16, 11.45], [-11.13, 0.32, 11.78], [-12.15, 4.18, 12.91], [-14.74, 1.23, 13.03], [-13.72, 5.08, 14.15], [-15.51, 3.24, 14.49], [-12.92, 0.54, 16.41], [-11.13, 2.38, 16.74], [-12.15, 3.93, 17.87], [-14.74, 1.48, 17.99], [-13.72, 3.02, 19.11], [-15.51, 4.86, 19.45], [-13.18, 2.0, 21.45], [-10.93, 0.92, 21.69], [-12.99, 3.2, 23.96], [-14.97, 0.85, 22.95], [-14.37, 4.83, 24.57], [-0.93, 2.42, 24.33], [-8.37, 0.31, 41.34], [-12.81, 0.68, 40.83], [-7.98, 3.02, 40.3], [-13.5, 3.34, 39.96], [-10.57, 4.74, 39.62], [-11.11, 1.91, 38.34], [-8.22, 0.68, 38.24], [-13.74, 0.46, 37.93], [-8.85, 3.41, 37.58], [-13.38, 3.15, 37.04], [-11.03, 4.83, 36.42], [-7.73, 4.7, 35.23], [-9.39, 1.8, 35.13], [-12.29, 1.8, 34.75], [-13.95, 4.7, 34.68], [-10.66, 4.86, 33.45], [-8.31, 3.19, 32.84], [-12.81, 3.44, 32.29], [-7.92, 0.5, 32.05], [-13.44, 0.72, 31.71], [-10.56, 1.9, 31.56], [-11.15, 4.6, 29.97], [-8.24, 3.44, 29.9], [-13.77, 3.14, 29.46], [-8.9, 0.77, 29.33], [-13.4, 0.45, 28.61], [-11.04, 2.14, 28.0], [-7.68, 2.01, 26.99], [-9.46, 4.65, 26.88], [-12.32, 4.49, 26.31], [-13.9, 1.83, 26.03], [-10.33, 2.03, 24.94], [-0.61, 3.01, 41.34], [-5.05, 3.38, 40.83], [-0.23, 0.32, 40.3], [-5.74, 0.64, 39.96], [-2.82, 2.03, 39.62], [-3.35, 4.61, 38.34], [-0.46, 3.38, 38.24], [-5.98, 3.16, 37.93], [-1.1, 0.71, 37.58], [-5.62, 0.45, 37.04], [-3.27, 2.13, 36.42], [-15.49, 2.0, 35.23], [-1.64, 4.5, 35.13], [-4.54, 4.5, 34.75], [-6.2, 1.99, 34.68], [-2.91, 2.16, 33.45], [-0.55, 0.49, 32.84], [-5.06, 0.74, 32.29], [-0.17, 3.2, 32.05], [-5.68, 3.42, 31.71], [-2.8, 4.6, 31.56], [-3.37, 1.92, 30.04], [-0.44, 0.72, 29.93], [-6.02, 0.56, 29.49], [-1.11, 3.46, 29.39], [-5.61, 3.27, 28.7], [-3.22, 4.89, 28.13], [-15.51, 4.57, 26.91], [-1.48, 1.8, 27.1], [-4.3, 1.97, 26.5], [-6.09, 4.79, 26.2], [-2.68, 4.67, 25.19]], "relaxed_positions_A": [[-7.55, 0.64, 6.95], [-5.82, 2.5, 6.66], [-6.93, 3.84, 7.96], [-9.63, 1.5, 8.11], [-8.55, 3.02, 9.21], [-10.33, 4.85, 9.55], [-7.75, 2.16, 11.45], [-5.96, 0.32, 11.78], [-6.98, 4.18, 12.91], [-9.57, 1.23, 13.03], [-8.55, 5.08, 14.15], [-10.34, 3.24, 14.49], [-7.75, 0.54, 16.41], [-5.96, 2.38, 16.74], [-6.98, 3.93, 17.87], [-9.57, 1.48, 17.99], [-8.55, 3.02, 19.11], [-10.34, 4.86, 19.45], [-7.86, 1.6, 21.11], [-6.32, 5.17, 21.64], [-8.12, 3.58, 24.94], [-9.71, 2.59, 22.49], [-8.19, 0.5, 24.96], [-10.85, 4.75, 23.66], [-2.38, 0.64, 6.95], [-0.65, 2.5, 6.66], [-1.76, 3.84, 7.96], [-4.46, 1.5, 8.11], [-3.38, 3.02, 9.21], [-5.16, 4.85, 9.55], [-2.58, 2.16, 11.45], [-0.79, 0.32, 11.78], [-1.81, 4.18, 12.91], [-4.4, 1.23, 13.03], [-3.38, 5.08, 14.15], [-5.17, 3.24, 14.49], [-2.58, 0.54, 16.41], [-0.79, 2.38, 16.74], [-1.81, 3.93, 17.87], [-4.4, 1.48, 17.99], [-3.38, 3.02, 19.11], [-5.17, 4.86, 19.45], [-2.69, 1.84, 21.27], [-1.02, 5.34, 21.71], [-2.25, 3.91, 22.77], [-4.97, 1.29, 22.42], [-4.62, 0.62, 24.45], [-5.7, 3.45, 23.57], [-12.72, 0.64, 6.95], [-10.99, 2.5, 6.66], [-12.1, 3.84, 7.96], [-14.8, 1.5, 8.11], [-13.72, 3.02, 9.21], [-15.5, 4.85, 9.55], [-12.92, 2.16, 11.45], [-11.13, 0.32, 11.78], [-12.15, 4.18, 12.91], [-14.74, 1.23, 13.03], [-13.72, 5.08, 14.15], [-15.51, 3.24, 14.49], [-12.92, 0.54, 16.41], [-11.13, 2.38, 16.74], [-12.15, 3.93, 17.87], [-14.74, 1.48, 17.99], [-13.72, 3.02, 19.11], [-15.51, 4.86, 19.45], [-13.18, 1.94, 21.41], [-10.9, 0.91, 21.72], [-12.97, 3.14, 24.04], [-14.96, 0.84, 22.94], [-14.32, 4.85, 24.62], [-0.69, 2.59, 24.31], [-8.43, 0.27, 41.37], [-12.87, 0.63, 40.86], [-8.05, 2.97, 40.33], [-13.56, 3.3, 39.99], [-10.64, 4.69, 39.66], [-11.17, 1.86, 38.37], [-8.28, 0.63, 38.28], [-13.8, 0.42, 37.97], [-8.92, 3.37, 37.62], [-13.44, 3.11, 37.07], [-11.09, 4.79, 36.46], [-7.8, 4.66, 35.27], [-9.46, 1.75, 35.16], [-12.36, 1.75, 34.79], [-14.02, 4.65, 34.72], [-10.73, 4.82, 33.49], [-8.37, 3.14, 32.88], [-12.88, 3.39, 32.32], [-7.99, 0.45, 32.09], [-13.5, 0.67, 31.74], [-10.62, 1.86, 31.6], [-11.16, 4.57, 29.97], [-8.3, 3.41, 29.94], [-13.78, 3.12, 29.48], [-8.91, 0.74, 29.32], [-13.42, 0.43, 28.66], [-11.06, 2.11, 28.03], [-7.71, 2.03, 26.99], [-9.52, 4.66, 26.87], [-12.33, 4.42, 26.41], [-13.91, 1.85, 26.12], [-10.35, 2.06, 24.95], [-0.68, 2.97, 41.37], [-5.12, 3.33, 40.86], [-0.29, 0.27, 40.33], [-5.81, 0.6, 39.99], [-2.88, 1.99, 39.66], [-3.42, 4.56, 38.37], [-0.53, 3.33, 38.28], [-6.05, 3.12, 37.97], [-1.16, 0.66, 37.62], [-5.69, 0.41, 37.07], [-3.34, 2.09, 36.46], [-15.55, 1.96, 35.27], [-1.7, 4.46, 35.16], [-4.6, 4.46, 34.79], [-6.26, 1.95, 34.72], [-2.97, 2.12, 33.49], [-0.62, 0.44, 32.88], [-5.12, 0.69, 32.32], [-0.23, 3.15, 32.09], [-5.75, 3.37, 31.74], [-2.87, 4.56, 31.6], [-3.38, 1.88, 30.07], [-0.48, 0.68, 29.94], [-6.04, 0.56, 29.53], [-1.14, 3.42, 29.38], [-5.66, 3.27, 28.76], [-3.27, 4.85, 28.15], [-15.54, 4.56, 26.91], [-1.52, 1.74, 27.06], [-4.38, 1.94, 26.62], [-6.13, 4.81, 26.27], [-2.82, 4.49, 25.23]], "largest_force_eV_per_A": 0.041}, "notes_on_the_results": {"warnings": ["The joined cell has rearranged, moving an atom of P in CdP₂ by 2.5 Å, and another search could end elsewhere.", "The crystals have begun to react or mix, and the values include that. These atoms have lost at least half of their shortest bonds to their own crystal, and are bonded to the other: 6 P of CdP₂ (from P to Zr)."]}, "run_times": ["structure search with the learned potential PET-MAD and D3 (136 atoms): 456 s on 16 vCPUs (AMD EPYC).", "r²SCAN+rVV10 potentials and edges of a bulk crystal in our DFT code (12 atoms): 7 s on 16 vCPUs (AMD EPYC).", "HSE06 band edges of a bulk crystal in our DFT code (12 atoms): 13 s on 16 vCPUs (AMD EPYC).", "r²SCAN+rVV10 relaxation of a slab in our DFT code, 5 runs (64 to 136 atoms): 104 to 1,097 s each on 16 vCPUs (AMD EPYC, Intel Xeon).", "r²SCAN+rVV10 single point of a slab in our DFT code, 5 runs (64 to 136 atoms): 45 to 461 s each on 16 vCPUs (Intel Xeon)."]}